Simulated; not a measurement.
{"series": "Ordered monolayers: R–PO(OH)₂ → RPO₃H* + ½ H₂; bare Pt(111); 4.28 molecules per nm²", "what_changes": "the tail", "about": "These values are gathered from the members' own records, and the series may have further members that aren't given here. A pair of members is compared in the methods that have both. The methods disagree on it if two put it in opposite orders, each by more than any stated margin, and it's otherwise too close to tell if one is within that margin. Signs are counted likewise. A percentage is null where the mean size is within the margin. Agreement between methods doesn't show that they're right.", "quantities": [{"quantity": "the energy of the equation, per molecule, in eV", "members": [{"member": "R = ethyl", "rev-vdW-DF2": -0.94, "r²SCAN+rVV10": -1.14, "optB88-vdW": -1.09, "BEEF-vdW": -0.39}, {"member": "R = butyl", "rev-vdW-DF2": -1.07, "r²SCAN+rVV10": -1.27, "optB88-vdW": -1.28, "BEEF-vdW": -0.5}, {"member": "R = pentafluorophenyl", "rev-vdW-DF2": -1.12, "r²SCAN+rVV10": -1.45, "optB88-vdW": -1.43, "BEEF-vdW": -0.51}, {"member": "R = phenyl", "note": "This layer is overcrowded: in rev-vdW-DF2 that of 3.75 per nm², at -1.36 eV a molecule, is lower even per area.", "rev-vdW-DF2": -1.13, "r²SCAN+rVV10": -1.36, "optB88-vdW": -1.35, "BEEF-vdW": -0.52}, {"member": "R = benzyl", "rev-vdW-DF2": -1.08, "r²SCAN+rVV10": -1.33, "optB88-vdW": -1.34, "BEEF-vdW": -0.33}, {"member": "R = octyl", "note": "One of the face's Pt has moved by 0.9 Å under the layer, and the values include that change of the face.", "rev-vdW-DF2": -1.38, "r²SCAN+rVV10": -1.64, "optB88-vdW": -1.79, "BEEF-vdW": -0.74}, {"member": "R = 11-aminoundecyl", "rev-vdW-DF2": -1.73, "r²SCAN+rVV10": -1.93, "optB88-vdW": -2.22, "BEEF-vdW": -1.11}, {"member": "R = 11-hydroxyundecyl", "rev-vdW-DF2": -1.77, "r²SCAN+rVV10": -1.96, "optB88-vdW": -2.23, "BEEF-vdW": -1.1}, {"member": "R = undec-10-enyl", "rev-vdW-DF2": -1.59, "r²SCAN+rVV10": -1.83, "optB88-vdW": -2.04, "BEEF-vdW": -0.86}, {"member": "R = undecyl", "rev-vdW-DF2": -1.64, "r²SCAN+rVV10": -1.84, "optB88-vdW": -2.1, "BEEF-vdW": -1.04}, {"member": "R = 12,12,12-trifluorododecyl", "rev-vdW-DF2": -1.76, "r²SCAN+rVV10": -2.0, "optB88-vdW": -2.32, "BEEF-vdW": -1.21}, {"member": "R = biphenyl-4-yl", "rev-vdW-DF2": -1.47, "r²SCAN+rVV10": -1.73, "optB88-vdW": -1.83, "BEEF-vdW": -0.7}, {"member": "R = dodecyl", "rev-vdW-DF2": -1.69, "r²SCAN+rVV10": -1.93, "optB88-vdW": -2.2, "BEEF-vdW": -0.93}, {"member": "R = octadecyl", "rev-vdW-DF2": -2.21, "r²SCAN+rVV10": -2.38, "optB88-vdW": -2.91, "BEEF-vdW": -1.45}], "agreement": {"margin": 0.1, "r²SCAN+rVV10 against rev-vdW-DF2": {"on_each_member's_sign": {"agree": 14, "disagree": 0}, "on_each_pair's_order": {"agree": 72, "disagree": 0, "too_close_to_tell": 19}, "mean_difference": -0.229, "mean_absolute_difference_as_percent_of_the_mean_size": 15.6, "mean_absolute_difference_in_changes_between_members_as_percent_of_their_mean_size": 10.6}, "optB88-vdW against rev-vdW-DF2": {"on_each_member's_sign": {"agree": 14, "disagree": 0}, "on_each_pair's_order": {"agree": 74, "disagree": 0, "too_close_to_tell": 17}, "mean_difference": -0.396, "mean_absolute_difference_as_percent_of_the_mean_size": 27.0, "mean_absolute_difference_in_changes_between_members_as_percent_of_their_mean_size": 42.6}, "BEEF-vdW against rev-vdW-DF2": {"on_each_member's_sign": {"agree": 14, "disagree": 0}, "on_each_pair's_order": {"agree": 72, "disagree": 0, "too_close_to_tell": 19}, "mean_difference": 0.656, "mean_absolute_difference_as_percent_of_the_mean_size": 44.7, "mean_absolute_difference_in_changes_between_members_as_percent_of_their_mean_size": 22.8}}}, {"quantity": "the change of work function, in eV"}]}